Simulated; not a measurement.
{"property": "ideal tensile strength", "host": "W", "host_structure": "A15", "load": "tension along [1 1 0]", "series": ["Ideal strengths of A15 W", "The ideal strength of A15 crystals in tension along [1 1 0]"], "definition": "The crystal is stretched along [1 1 0], which is z, with its atoms and the other five stresses relaxed. The x axis is along [0 0 1]. The ideal strength is the first peak of the true stress against the engineering strain, along a path that keeps the cell's periodicity and the symmetry that the load leaves. It is an upper bound for a crystal with no defects, and real ones usually fail far below it.", "method": "r²SCAN, PBEsol and RPBE each relaxed the crystal and followed its own path, in VASP 6.6.1 (a patched build), in a cell of 8 atoms with 686 k-points and Methfessel–Paxton smearing of 0.2 eV. All values are from plane waves to 600 eV and the PAW dataset W_sv_GW. Stresses were corrected for the basis's Pulay stress. An optimiser of ours relaxed whatever the load's symmetry leaves free, until what was left should change the stress by about 1% or 0.02 GPa, though a point, even the peak, can be some 6% high where the crystal is about to give way. The highest point was then nudged, within that symmetry, and relaxed again more tightly. A fall of under 2% or 0.12 GPa isn't counted as a peak. The peak is the highest calculated point, so its strain can be off by half a step, and its stress can be about 2% low. The runs had no spin, and at the highest stress a start from parallel moments found no lower state. r²SCAN's path was tested near its highest stress, and further back if it was unstable there. The test took the phonons by finite displacements (Phonopy), at the 4 wavevectors of a supercell of 32 atoms with 108 k-points, and long waves in every direction from the elastic constants under that stress. It misses instabilities at other wavevectors, and any that has healed by that strain. Wavevectors are in the conventional cell's reciprocal vectors. A long wave's stiffness isn't given where a phonon at Γ is imaginary. There is no spin–orbit coupling, zero-point motion or temperature.", "known_errors": "On the cases calculated so far, the main method missed its check against published measurements, most of them taken from abstracts or at second hand: the limit in tension should be at least the strength of the best whiskers, nanowires and sheets, and was 2.4 times that at the median of 31 axes. But it was over 10% below in 5, mostly fcc metals along [1 1 0], whose measurements are themselves doubtful. Over all, the order was right in 84% of the pairs whose measurements differ by over 30%. In a sample of cases, a finer k-mesh with less smearing moved most peaks by under 1%, but several metals' by up to 7%. Where a curve pauses, the mesh can also decide whether that pause counts as the first peak, and so change the value severalfold. Single points in a second code, our DFT code, on the same structures gave most peak stresses within 2%, and all over 1 GPa within 6%. A metal's first slope is less certain than its peak. ", "peak_stress_GPa": {"r2SCAN": 36.4, "PBEsol": 35.3, "RPBE": 32.7}, "agreement": "The methods span 3.7 GPa, or 11% of their mean size.", "strain_at_the_peak_percent": {"r2SCAN": 20.0, "PBEsol": 20.0, "RPBE": 20.0}, "how_the_path_ends": {"r2SCAN, PBEsol and RPBE": "The stress passes through a smooth peak."}, "earlier_instability": "In r²SCAN the path becomes unstable at about 16.0% strain and 34.5 GPa, which is 95% of its highest stress, by a soft phonon at Γ. Beyond that the crystal would leave this path. It may fail there, or turn into a less symmetric form that carries more, which wasn't followed.", "peak_stress_over_modulus_under_this_load_r2SCAN": 0.11, "unstrained_crystal": {"space_group": "Pm-3n (223)", "conventional_cell_to_which_the_indices_refer": {"r2SCAN": {"a_ang": 5.051}, "PBEsol": {"a_ang": 5.032}, "RPBE": {"a_ang": 5.098}}, "modulus_under_this_load_from_the_elastic_constants_r2SCAN_GPa": 332, "the_same_from_a_parabola_through_the_path's_first_three_points_r2SCAN_GPa": 332, "structure_r2SCAN": {"cell_ang": [[0.0, 3.571, 3.571], [0.0, -3.571, 3.571], [5.051, 0.0, 0.0]], "atoms_ang": ["W 0.000 0.000 0.000", "W 2.525 0.000 3.571", "W 2.525 0.893 0.893", "W 2.525 2.679 2.679", "W 0.000 0.893 2.679", "W 0.000 -0.893 4.464", "W 1.263 -1.786 1.786", "W 3.788 -1.786 1.786"]}}, "path_r2SCAN": {"columns": ["strain_percent", "stress_GPa", "energy_meV_per_atom", "volume_change_percent", "strain_along_x_percent", "strain_along_y_percent", "the_W–W_bond_that_stretches_most_ang"], "rows": ["0.0 | 0.0 | 0.0 | 0.0 | 0.0 | 0.0 | 2.823", "1.0 | 3.23 | 1.6 | 0.3 | -0.1 | -0.5 | 2.849", "2.5 | 7.77 | 9.8 | 0.9 | -0.3 | -1.3 | 2.887", "5.0 | 14.5 | 37.3 | 1.8 | -0.6 | -2.5 | 2.951", "7.5 | 20.6 | 79.9 | 2.8 | -0.9 | -3.5 | 3.013", "10.0 | 26.0 | 135.6 | 3.8 | -1.3 | -4.4 | 3.073", "12.5 | 30.4 | 202.0 | 4.7 | -1.7 | -5.3 | 3.133", "15.0 | 33.7 | 276.5 | 5.7 | -2.2 | -6.1 | 3.187", "17.5 | 35.6 | 355.9 | 6.4 | -2.6 | -7.1 | 3.239", "20.0 | 36.4 | 437.6 | 7.0 | -2.9 | -8.1 | 3.287", "22.5 | 36.3 | 518.6 | 7.6 | -3.2 | -9.2 | 3.332", "25.0 | 35.4 | 597.3 | 8.1 | -3.5 | -10.5 | 3.373"]}, "tests_of_stability_r2SCAN": {"columns": ["strain_percent", "lowest_phonon", "stiffness_of_the_softest_long_wave_GPa"], "rows": ["10.0 | 2.19 THz at q = (0.5, 0.5, 0) | 73.2", "15.0 | 1.00 THz at q = (0, 0.5, 0.5) | 53.4", "17.5 | 1.57i THz at Γ | –"]}, "path_PBEsol_strain_percent_and_stress_GPa": "0.0 0.01; 1.0 3.13; 2.5 7.6; 5.0 14.4; 7.5 20.4; 10.0 25.5; 12.5 29.6; 15.0 32.7; 17.5 34.6; 20.0 35.3; 22.5 35.1; 25.0 34.6", "path_RPBE_strain_percent_and_stress_GPa": "0.0 0.02; 1.0 2.93; 2.5 7.08; 5.0 13.4; 7.5 18.8; 10.0 23.6; 12.5 27.5; 15.0 30.3; 17.5 32.1; 20.0 32.7; 22.5 32.5; 25.0 31.7", "at_the_highest_stress_r2SCAN": {"space_group": "Cccm (66)", "stresses_xx_yy_zz_yz_xz_xy_GPa_tension_positive": [-0.04, 0.0, 36.4, 0.0, 0.0, 0.0], "bonds_in_the_cell_with_their_lengths_unstrained_and_here_ang": ["4 W–W: 2.82 to 3.29", "2 W–W: 2.53 to 2.71", "2 W–W: 2.53 to 2.69", "8 W–W: 2.82 to 2.96", "8 W–W: 2.82 to 2.80", "2 W–W: 2.53 to 2.45", "4 W–W: 2.82 to 2.71"], "structure": {"cell_ang": [[0.0, 3.282, 4.286], [0.0, -3.282, 4.286], [4.903, 0.0, 0.0]], "atoms_ang": ["W 0.000 0.000 0.000", "W 2.451 0.000 4.286", "W 2.451 0.798 1.097", "W 2.451 2.483 3.188", "W 0.000 0.798 3.188", "W 0.000 -0.798 5.383", "W 1.226 -1.641 2.143", "W 3.677 -1.641 2.143"]}}, "run_times": ["r²SCAN relaxation of the crystal, in VASP (8 atoms): 375 s on 32 vCPUs (AMD EPYC).", "r²SCAN relaxations along the path, in VASP, 2 runs (8 atoms): 424 to 1,245 s each on 32 vCPUs (AMD EPYC, Intel Xeon).", "r²SCAN single point at the peak, and a trial of moments, in VASP (8 atoms): 330 s on 32 vCPUs (Intel Xeon).", "r²SCAN phonons and stiffness of the unstrained crystal, in VASP (32 atoms): 2,871 s on 32 vCPUs (AMD EPYC).", "r²SCAN phonons and stiffness of the strained crystal, in VASP, 3 runs (32 atoms): 9,191 to 15,616 s each on 32 vCPUs (AMD EPYC, Intel Xeon).", "PBEsol relaxation of the crystal, in VASP (8 atoms): 59 s on 32 vCPUs (AMD EPYC).", "PBEsol relaxations along the path, in VASP (8 atoms): 660 s on 32 vCPUs (AMD EPYC).", "RPBE relaxation of the crystal, in VASP (8 atoms): 53 s on 32 vCPUs (AMD EPYC).", "RPBE relaxations along the path, in VASP (8 atoms): 884 s on 32 vCPUs (AMD EPYC)."]}